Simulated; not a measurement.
{"series": "The cleavage of fcc Cu, with Hf on Cu sites, 1 in 4 cells", "what_changes": "the plane", "about": "These values are gathered from the members' own records, and the series may have further members that aren't given here. A pair of members is compared in the methods that have both. The methods disagree on it if two put it in opposite orders, each by more than any stated margin, and it's otherwise too close to tell if one is within that margin. Signs are counted likewise. A percentage is null where the mean size is within the margin. Agreement between methods doesn't show that they're right.", "quantities": [{"quantity": "the change in the relaxed work of separation, in eV for each guest", "methods_and_checks": ["The work of separation is the energy to part the crystal at a cut, per unit area, and so is the sum of the two new faces' energies. The rigid one moves the two sides apart with no atom relaxed, and the traction is its slope with the opening. The relaxed work's change for each guest is the guest's energy on the new face less that in the crystal, which is the segregation energy in Rice and Wang's theory of embrittlement. A negative one weakens the crystal. The number of guests is fixed, as in a fast fracture, and every cell is neutral. r²SCAN relaxed a member in VASP 6.6.1 (a patched build), and any other functional is a single point on its structures, strained to its own lattice but for HSE06 and r²SCAN+rVV10. On the cases calculated so far, the main method missed its check against published measurements, most of them taken from abstracts or at second hand: against solutes' measured enthalpies of segregation to elements' surfaces, the sign was right in 63 of 69. The size was off by 85% (0.33 eV) at the median of 30, and typically 1.7 times the measured one, and the order was right in 87% of the pairs whose measurements differ by over 30%."], "members": [{"member": "(1 1 1)", "r2SCAN": -0.51, "PBEsol": -0.47, "RPBE": -0.12, "r2SCAN+rVV10": -0.52}, {"member": "(1 0 0)", "r2SCAN": -0.07, "PBEsol": -0.06, "RPBE": 0.25, "r2SCAN+rVV10": -0.12}], "agreement": {"margin": 0.03, "all methods": {"on_each_member's_sign": {"agree": 1, "disagree": 1}, "on_each_pair's_order": {"agree": 1, "disagree": 0}}, "PBEsol against r2SCAN": {"on_each_member's_sign": {"agree": 2, "disagree": 0}, "on_each_pair's_order": {"agree": 1, "disagree": 0}, "mean_difference": 0.025, "mean_absolute_difference_as_percent_of_the_mean_size": 8.6, "mean_absolute_difference_in_changes_between_members_as_percent_of_their_mean_size": 6.8}, "RPBE against r2SCAN": {"on_each_member's_sign": {"agree": 1, "disagree": 1}, "on_each_pair's_order": {"agree": 1, "disagree": 0}, "mean_difference": 0.355, "mean_absolute_difference_as_percent_of_the_mean_size": 122.4, "mean_absolute_difference_in_changes_between_members_as_percent_of_their_mean_size": 15.9}, "r2SCAN+rVV10 against r2SCAN": {"on_each_member's_sign": {"agree": 2, "disagree": 0}, "on_each_pair's_order": {"agree": 1, "disagree": 0}, "mean_difference": -0.03, "mean_absolute_difference_as_percent_of_the_mean_size": 10.3, "mean_absolute_difference_in_changes_between_members_as_percent_of_their_mean_size": 9.1}}}, {"quantity": "the change in the peak of the rigid traction, in per cent", "methods_and_checks": ["The work of separation is the energy to part the crystal at a cut, per unit area, and so is the sum of the two new faces' energies. The rigid one moves the two sides apart with no atom relaxed, and the traction is its slope with the opening. The relaxed work's change for each guest is the guest's energy on the new face less that in the crystal, which is the segregation energy in Rice and Wang's theory of embrittlement. A negative one weakens the crystal. The number of guests is fixed, as in a fast fracture, and every cell is neutral. r²SCAN relaxed a member in VASP 6.6.1 (a patched build), and any other functional is a single point on its structures, strained to its own lattice but for HSE06 and r²SCAN+rVV10. On the cases calculated so far, the main method missed its check against published measurements, most of them taken from abstracts or at second hand: against solutes' measured enthalpies of segregation to elements' surfaces, the sign was right in 63 of 69. The size was off by 85% (0.33 eV) at the median of 30, and typically 1.7 times the measured one, and the order was right in 87% of the pairs whose measurements differ by over 30%."], "members": [{"member": "(1 1 1)", "r2SCAN": -6.7, "PBEsol": -6.6, "RPBE": -2.5, "r2SCAN+rVV10": -6.1}, {"member": "(1 0 0)", "r2SCAN": 1.3, "PBEsol": 0.0, "RPBE": 4.3, "r2SCAN+rVV10": 1.1}], "agreement": {"margin": 1.0, "all methods": {"on_each_member's_sign": {"agree": 1, "disagree": 0, "too_close_to_tell": 1}, "on_each_pair's_order": {"agree": 1, "disagree": 0}}, "PBEsol against r2SCAN": {"on_each_member's_sign": {"agree": 1, "disagree": 0, "too_close_to_tell": 1}, "on_each_pair's_order": {"agree": 1, "disagree": 0}, "mean_difference": -0.6, "mean_absolute_difference_as_percent_of_the_mean_size": 17.5, "mean_absolute_difference_in_changes_between_members_as_percent_of_their_mean_size": 17.5}, "RPBE against r2SCAN": {"on_each_member's_sign": {"agree": 2, "disagree": 0}, "on_each_pair's_order": {"agree": 1, "disagree": 0}, "mean_difference": 3.6, "mean_absolute_difference_as_percent_of_the_mean_size": 90.0, "mean_absolute_difference_in_changes_between_members_as_percent_of_their_mean_size": 15.0}, "r2SCAN+rVV10 against r2SCAN": {"on_each_member's_sign": {"agree": 2, "disagree": 0}, "on_each_pair's_order": {"agree": 1, "disagree": 0}, "mean_difference": 0.2, "mean_absolute_difference_as_percent_of_the_mean_size": 10.0, "mean_absolute_difference_in_changes_between_members_as_percent_of_their_mean_size": 10.0}}}]}